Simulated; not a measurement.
{"formula": "SiAsTe3", "space_group": "R-3", "property": "phonon spectrum", "method": {"name": "harmonic phonons by finite displacements in r²SCAN+rVV10", "program": "The DFT code for the forces and phonopy 4.13 for the interpolation, with our own scripts for the force constants and sums", "known_error": "In our tests of r²SCAN on insulators without moments, the highest optical frequency at Γ, without any longitudinal shift, was typically 1.3% from the measured one (91 crystals) and the entropy at 298 K 1.2% (62), with nine in ten within about 6 and 4%, but one soft polar mode was 30% too low."}, "notes": ["The force constants are from frozen waves at 4 distinct wavevectors, on a superlattice that is at least 13 Å across.", "The LO–TO splitting is from Born charges and ε∞ found by perturbation theory with r²SCAN.", "The sums over the modes are given whether or not the crystal survives to each temperature, and leave out anharmonicity and thermal expansion.", "An instability between the calculated wavevectors could be missed, as could a weak one to a uniform strain.", "The Debye temperature is that of a Debye spectrum with the same mean frequency, and can lie far from the usual one, which rests on the sound waves.", "The dispersion's lines are in the reciprocal axes of the conventional cell, and run from Γ up to the wave that doubles the primitive cell. A point with * is interpolated, which is least sure for the lowest branches, and can make a real mode imaginary. At ζ = 0 the longitudinal modes have their shift for that direction.", "Wavevectors q are in the reciprocal axes of the conventional cell.", "The values leave out spin–orbit coupling.", "The remaining notes are on the crystal's structure and ground state.", "Without spin–orbit coupling, a narrow gap in r²SCAN+rVV10 of a compound of Sb, Te, Hg or Tl can be too wide as well as too narrow.", "With spin–orbit coupling a gap in r²SCAN+rVV10 is usually too narrow, so it needn't be nearer the real one than the gap without."], "structure": {"cell": {"a": 6.964, "c": 21.235}, "sites": [["Si", "6c", 0, 0, 0.0537], ["As", "6c", 0, 0, 0.3317], ["Te", "18f", 0.0026, 0.3488, 0.9127]], "relaxed_in": "r²SCAN+rVV10", "starting_structure": "a guess, made by putting other elements into another crystal's structure, and relaxing or resizing it with learned potentials"}, "values": {"has_imaginary_modes": false, "highest_frequency_cm-1": 511, "optical_frequencies_at_gamma_cm-1": [53, 65, 70, 70, 77, 77, 86, 86, 87, 92, 92, 97, 108, 108, 113, 116, 116, 130, 130, 142, 167, 238, 344, 344, 349, 349, 510], "frequencies_at_zone_boundary_cm-1": {"q = (0, 0, 3/2)": [17, 17, 36, 48, 56, 71, 71, 71, 71, 84, 84, 85, 95, 95, 99, 110, 110, 110, 117, 117, 122, 122, 143, 175, 238, 344, 344, 350, 350, 511], "q = (0, 1/2, 1)": [40, 45, 46, 58, 59, 61, 66, 68, 70, 78, 84, 90, 93, 100, 100, 106, 106, 112, 119, 121, 135, 141, 151, 151, 234, 346, 350, 354, 355, 510], "q = (1/2, 0, 1/2)": [40, 42, 45, 53, 56, 62, 68, 70, 72, 81, 84, 92, 94, 99, 101, 107, 107, 110, 117, 125, 133, 140, 145, 159, 234, 346, 350, 356, 357, 510]}, "dispersion_cm-1": {"(ζ, 0, 0)": {"ζ = 0": [0, 0, 0, 53, 65, 70, 77, 77, 81, 86, 86, 87, 92, 97, 102, 108, 108, 113, 116, 130, 130, 142, 153, 167, 238, 344, 344, 349, 357, 510], "ζ = 3/4*": [21, 36, 46, 51, 59, 65, 69, 74, 75, 85, 85, 89, 93, 99, 101, 104, 109, 111, 113, 119, 130, 143, 146, 163, 234, 345, 350, 350, 354, 510], "ζ = 3/2": [40, 45, 46, 58, 59, 61, 66, 68, 70, 78, 84, 90, 93, 100, 100, 106, 106, 112, 119, 121, 135, 141, 151, 151, 234, 346, 350, 354, 355, 510]}, "(ζ, ζ, 0)": {"ζ = 0": [0, 0, 0, 53, 65, 70, 77, 77, 81, 86, 86, 87, 92, 97, 102, 108, 108, 113, 116, 130, 130, 142, 153, 167, 238, 344, 344, 349, 357, 510], "ζ = 1/3*": [40, 44, 50, 58, 59, 61, 65, 70, 72, 81, 82, 85, 89, 93, 103, 104, 107, 116, 117, 118, 138, 141, 147, 155, 236, 350, 351, 353, 354, 510], "ζ = 1/2": [40, 45, 46, 58, 59, 61, 66, 68, 70, 78, 84, 90, 93, 100, 100, 106, 106, 112, 119, 121, 135, 141, 151, 151, 234, 346, 350, 354, 355, 510]}, "(0, 0, ζ)": {"ζ = 0": [0, 0, 0, 53, 65, 70, 70, 77, 77, 86, 86, 88, 92, 92, 97, 108, 108, 113, 116, 116, 130, 130, 142, 173, 238, 344, 344, 349, 349, 510], "ζ = 3/4*": [12, 12, 24, 51, 60, 69, 69, 76, 76, 85, 85, 87, 94, 94, 98, 108, 108, 112, 117, 117, 127, 127, 143, 174, 238, 344, 344, 349, 349, 511], "ζ = 3/2": [17, 17, 36, 48, 56, 71, 71, 71, 71, 84, 84, 85, 95, 95, 99, 110, 110, 110, 117, 117, 122, 122, 143, 175, 238, 344, 344, 350, 350, 511]}}, "density_of_states": {"bin_width_cm-1": 40, "percent_of_modes": [5, 26, 33, 15, 1, 3, 0, 0, 13, 0, 0, 0, 3]}, "mean_frequency_cm-1": 145, "mean_frequency_by_element_cm-1": {"Si": 327, "As": 110, "Te": 96}, "debye_temperature_of_the_mean_frequency_K": 278, "widest_gap_cm-1": 153, "branch_groups": [{"branches": 24, "range_cm-1": [0, 175], "kinetic_energy_percent": {"Te": 72, "As": 24}}, {"branches": 1, "range_cm-1": [234, 238], "kinetic_energy_percent": {"Si": 64, "Te": 27}}, {"branches": 4, "range_cm-1": [344, 357], "kinetic_energy_percent": {"Si": 88, "Te": 10}}, {"branches": 1, "range_cm-1": [510, 511], "kinetic_energy_percent": {"Si": 99}}], "zero_point_energy_meV_per_atom": 26.9, "vibrational_free_energy_meV_per_atom": {"50 K": 26, "100 K": 19, "200 K": -8, "298 K": -45, "600 K": -203, "1000 K": -472}, "vibrational_entropy_J_per_K_mol_atoms": {"50 K": 7.6, "100 K": 18.0, "200 K": 32.1, "298 K": 41.2, "600 K": 58.0, "1000 K": 70.7}, "isochoric_heat_capacity_J_per_K_mol_atoms": {"50 K": 11.7, "100 K": 18.0, "200 K": 22.1, "298 K": 23.5, "600 K": 24.5, "1000 K": 24.8}, "isochoric_specific_heat_at_298_K_J_per_g_K": 0.242, "mean_on_site_force_constant_N_per_m": {"Si": 202, "As": 64, "Te": 90}, "rms_displacement_along_one_axis_at_298_K_Å": {"Si": 0.131, "As": 0.155, "Te": 0.134}, "rms_displacement_along_one_axis_at_0_K_Å": {"Si": 0.053, "As": 0.052, "Te": 0.042}, "rms_displacement_by_axis_at_298_K_Å": {"Si": {"c": 0.163, "perpendicular to c": 0.112}, "As": {"c": 0.185, "perpendicular to c": 0.137}, "Te": {"c": 0.16, "perpendicular to c": 0.118}}}, "ground_state": {"method": "r²SCAN+rVV10", "program": "dft", "energy_above_hull_meV_per_atom": 2, "magnetic_order": "none"}, "notes_on_the_results": {"notes": ["The optical frequencies at Γ are without the shift of the longitudinal modes, which takes none above the highest.", "The zone's boundary is listed only where a wave doubles the cell. The softest mode there has 72% of its kinetic energy on Te and 22% on As, and moves the atoms mostly perpendicular to c. As moves furthest."]}, "run_times": {"this_property": ["r²SCAN+rVV10 single point, 48 runs: from 6 s (10 atoms, 200 k-points) to 68 s (20 atoms, 100 k-points) on 16 vCPUs (AMD EPYC), summing to 35 min.", "r²SCAN DFPT permittivity and Born charges with their ground state (10 atoms, 98 k-points, further k-points of its own for the field's response): 83 s on 16 vCPUs (AMD EPYC).", "phonopy, phonon spectrum and thermal properties from given force constants (10 atoms): 4 s on 4 vCPUs (AMD EPYC).", "phonopy, phonon density of states from given force constants (10 atoms): 3 s on 4 vCPUs (AMD EPYC).", "phonopy, phonon dispersion from given force constants (10 atoms): 2 s on 4 vCPUs (AMD EPYC).", "Together these used 9.7 vCPU-hours."]}}